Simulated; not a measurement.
{"title": "Ordered monolayers of R–SH (R = dodecyl) on bare Cu(110)", "method": "Plane-wave PAW DFT in VASP 6.6.1, at 0 K with no vibrations. rev-vdW-DF2 relaxed the structures, and r²SCAN+rVV10, optB88-vdW and BEEF-vdW are single points on those. The three vdW-DFs use VASP's recommended PAW datasets at 500 eV, and r²SCAN+rVV10 harder ones at 600 eV. The single points have real-space projectors, a dipole correction and on a metal a finer mesh of k-points than the relaxations. Smearing is Gaussian, of 0.15 eV on a metal and otherwise 0.03, and energies are extrapolated to none. At each density, rigid molecules with extended chains were packed from random starts, the learned potential PET-MAD-S with D3 relaxed and varied the best of those, and DFT relaxed the lowest few. The free molecule is the lowest of up to four conformers, with its chain extended.", "known_errors": "This kind of calculation missed our marks against measured monolayers, each of which was compared at its measured density, or else at the one with the lowest energy per molecule. For 33 layers the change of work function was off by 0.5 to 0.6 eV (69 to 87%, by the functional), mostly too negative, which is about as poor as guessing one value. Only 8 of those were measured from a clean face, and there rev-vdW-DF2 was off by 0.4 eV (56%). The tilts of 22 were off by 23° (109%), mostly too large. The thicknesses of 13 were off by 18%, and the densities of 18 by 19%, both mostly too small. The energies are unchecked. A second, harder search of 55 random layers found a packing over 0.1 eV lower for 3 of them, by up to 0.3 eV (16%). It moved their changes of work function, which depend strongly on the packing, by about 0.14 eV (12%) on average, and by up to 1.6 eV. Finer k-points moved 16 layers' energies by at most 0.02 eV (0.3% on average). The layer is a perfect crystal with at most three molecules in its cell, on a flat face. So small a cell can space the heads unevenly, which overstates a layer's crowding. A real layer has disordered chains, domains and pinholes, and may rebuild the face, as thiolates do on Cu, Ag and Au by binding adatoms. The search started from the stated form of the head, with acidic protons free to move, so another form may be lower. No barrier to forming the layer, or to its falling apart, was calculated. The energies leave out the entropy that a gas loses on binding, and any solvent, so they don't by themselves say which density forms. ", "face": {"name": "bare Cu(110)", "made": "The slab was cut from the bulk crystal, with 6 atomic layers. The lowest 2 are held at the bulk's places. It keeps the lattice constants of r²SCAN+rVV10, and was relaxed again in each layer's own cell.", "known_error": "This slab is thin: in single points with six more planes, two layers bound about 0.05 eV (2 to 5%) more weakly, and their changes of work function were up to 0.1 eV more negative, which is a third of the smaller."}, "molecule": {"formula": "C₁₂H₂₆S", "smiles": "SCCCCCCCCCCCC", "R": "dodecyl"}, "equation": "R–SH → RS* + ½ H₂", "notation": "* marks what is on the face, and a negative energy is downhill from the clean face and the gas. A tilt is from the face's normal, and the thickness runs from the clean face's highest atom to each molecule's highest, both other than H, and is averaged over the cell's molecules. The change of work function is that of the vacuum level over the face, against that under the slab.", "layers": [{"molecules_per_nm²": 5.58, "area_per_molecule_Å²": 17.9, "molecules_in_the_cell": 1, "k_points": "10×10", "energy_of_the_equation_per_molecule_eV": {"rev-vdW-DF2": -2.41, "r²SCAN+rVV10": -2.65, "optB88-vdW": -2.82, "BEEF-vdW": -1.81}, "energy_per_area_in_rev-vdW-DF2_eV_per_nm²": -13.4, "change_of_work_function_eV": {"rev-vdW-DF2": -0.73, "r²SCAN+rVV10": -0.66, "optB88-vdW": -0.7, "BEEF-vdW": -0.53}, "work_function_of_the_clean_slab_eV": {"rev-vdW-DF2": 4.72, "r²SCAN+rVV10": 4.55, "optB88-vdW": 4.76, "BEEF-vdW": 4.65}, "tilt_of_each_tail_degrees": [17], "thickness_Å": 16.4, "gauche_bonds_within_the_cell's_tails": 0, "each_molecule's_bonds_to_the_face_Å": ["S–Cu 2.23, S–Cu 2.24"], "packings_relaxed_with_the_potential": 52, "DFT's_other_packings_above_it_eV_per_molecule": [0.03, 0.03]}, {"molecules_per_nm²": 4.46, "area_per_molecule_Å²": 22.4, "molecules_in_the_cell": 2, "k_points": "4×10", "energy_of_the_equation_per_molecule_eV": {"rev-vdW-DF2": -2.4, "r²SCAN+rVV10": -2.68, "optB88-vdW": -2.81, "BEEF-vdW": -1.72}, "energy_per_area_in_rev-vdW-DF2_eV_per_nm²": -10.7, "change_of_work_function_eV": {"rev-vdW-DF2": -0.73, "r²SCAN+rVV10": -0.69, "optB88-vdW": -0.72, "BEEF-vdW": -0.57}, "work_function_of_the_clean_slab_eV": {"rev-vdW-DF2": 4.72, "r²SCAN+rVV10": 4.55, "optB88-vdW": 4.75, "BEEF-vdW": 4.65}, "tilt_of_each_tail_degrees": [42, 43], "thickness_Å": 13.1, "gauche_bonds_within_the_cell's_tails": 0, "each_molecule's_bonds_to_the_face_Å": ["S–Cu 2.30, S–Cu 2.33", "S–Cu 2.22, S–Cu 2.25"], "packings_relaxed_with_the_potential": 80, "DFT's_other_packings_above_it_eV_per_molecule": [0.02, 0.03]}, {"molecules_per_nm²": 3.72, "area_per_molecule_Å²": 26.9, "molecules_in_the_cell": 1, "k_points": "7×9", "energy_of_the_equation_per_molecule_eV": {"rev-vdW-DF2": -2.31, "r²SCAN+rVV10": -2.58, "optB88-vdW": -2.69, "BEEF-vdW": -1.67}, "energy_per_area_in_rev-vdW-DF2_eV_per_nm²": -8.6, "change_of_work_function_eV": {"rev-vdW-DF2": -0.78, "r²SCAN+rVV10": -0.76, "optB88-vdW": -0.74, "BEEF-vdW": -0.64}, "work_function_of_the_clean_slab_eV": {"rev-vdW-DF2": 4.73, "r²SCAN+rVV10": 4.55, "optB88-vdW": 4.77, "BEEF-vdW": 4.66}, "tilt_of_each_tail_degrees": [50], "thickness_Å": 11.5, "gauche_bonds_within_the_cell's_tails": 0, "each_molecule's_bonds_to_the_face_Å": ["S–Cu 2.29, S–Cu 2.29"], "packings_relaxed_with_the_potential": 57, "DFT's_other_packings_above_it_eV_per_molecule": [0.02, 0.12]}], "between_the_densities": {"molecules_per_nm²_with_the_lowest_energy_per_molecule": {"rev-vdW-DF2": 5.58, "r²SCAN+rVV10": 4.46, "optB88-vdW": 5.58, "BEEF-vdW": 5.58}, "one_density_is_within_0.05_eV_of_the_lowest_in_every_method": true, "energy_of_each_added_molecule_eV": {"from 3.72 to 4.46 per nm²": {"rev-vdW-DF2": -2.8, "r²SCAN+rVV10": -3.2, "optB88-vdW": -3.4, "BEEF-vdW": -1.9}, "from 4.46 to 5.58 per nm²": {"rev-vdW-DF2": -2.4, "r²SCAN+rVV10": -2.5, "optB88-vdW": -2.9, "BEEF-vdW": -2.2}}, "note": "An added molecule's energy is a small difference between two layers, which magnifies their errors several times."}, "structure_of_one_layer": {"molecules_per_nm²": 4.46, "cell_Å": [[-7.552, 7.121, 0.0], [-2.518, -3.56, 0.0], [0.0, 0.0, 42.0]], "atoms_Å": ["Cu -6.29 5.34 1.00 held", "Cu -7.55 3.56 2.26 held", "Cu -6.30 5.33 3.55", "Cu -7.56 3.53 4.85", "Cu -6.35 5.29 6.07", "Cu -2.47 0.02 7.34", "Cu -3.78 1.78 1.00 held", "Cu -5.04 0.00 2.26 held", "Cu -3.77 1.78 3.55", "Cu -5.02 0.01 4.86", "Cu -3.78 1.85 6.14", "Cu -7.60 3.44 7.46", "Cu -6.29 1.78 1.00 held", "Cu -5.04 3.56 2.26 held", "Cu -6.30 1.78 3.55", "Cu -5.03 3.57 4.84", "Cu -6.26 1.80 6.13", "Cu -0.02 -0.02 7.32", "Cu -3.78 -1.78 1.00 held", "Cu -2.52 0.00 2.26 held", "Cu -3.78 -1.77 3.55", "Cu -2.51 0.01 4.84", "Cu -3.76 -1.77 6.10", "Cu -5.04 3.65 7.41", "Cu -1.26 -1.78 1.00 held", "Cu 0.00 0.00 2.26 held", "Cu -1.26 -1.78 3.55", "Cu -0.01 -0.00 4.82", "Cu -1.26 -1.82 6.16", "Cu -5.03 -0.00 7.43", "S -5.62 5.28 8.93", "C -4.33 5.33 10.26", "C -4.27 4.06 11.10", "C -3.20 4.18 12.19", "C -3.06 2.93 13.07", "C -1.88 3.04 14.04", "C -1.68 1.82 14.94", "C -0.50 1.97 15.89", "C -0.28 0.77 16.81", "C 0.88 0.97 17.78", "C 1.13 -0.23 18.70", "C 2.28 -0.01 19.68", "C 2.54 -1.19 20.61", "H -4.60 6.20 10.88", "H -3.36 5.53 9.78", "H -4.03 3.20 10.44", "H -5.26 3.85 11.55", "H -2.23 4.40 11.71", "H -3.43 5.05 12.83", "H -3.99 2.76 13.63", "H -2.93 2.04 12.43", "H -0.95 3.22 13.46", "H -2.01 3.94 14.67", "H -1.54 0.92 14.31", "H -2.61 1.64 15.52", "H -0.65 2.88 16.51", "H 0.42 2.16 15.30", "H -1.21 0.57 17.37", "H -0.10 -0.13 16.19", "H 0.68 1.86 18.40", "H 1.80 1.19 17.22", "H 1.34 -1.13 18.09", "H 0.20 -0.46 19.27", "H 2.06 0.89 20.29", "H 3.20 0.23 19.12", "H 2.77 -2.11 20.03", "H 1.66 -1.41 21.23", "H 3.39 -1.00 21.28", "S -3.66 0.30 9.19", "C -3.30 -1.25 10.12", "C -2.01 -1.12 10.91", "C -1.76 -2.33 11.81", "C -0.54 -2.14 12.72", "C -0.33 -3.30 13.69", "C 0.86 -3.09 14.64", "C 1.08 -4.26 15.59", "C 2.25 -4.06 16.55", "C 2.48 -5.25 17.48", "C 3.63 -5.06 18.46", "C 3.85 -6.27 19.38", "C 5.03 -6.10 20.34", "H -3.26 -2.09 9.40", "H -4.16 -1.44 10.78", "H -2.05 -0.20 11.53", "H -1.16 -0.99 10.21", "H -2.65 -2.50 12.44", "H -1.64 -3.23 11.19", "H 0.37 -2.00 12.09", "H -0.65 -1.20 13.29", "H -1.25 -3.45 14.29", "H -0.19 -4.24 13.13", "H 0.70 -2.16 15.22", "H 1.78 -2.92 14.05", "H 1.24 -5.19 15.01", "H 0.15 -4.44 16.18", "H 3.17 -3.86 15.97", "H 2.08 -3.15 17.16", "H 2.66 -6.16 16.87", "H 1.55 -5.45 18.05", "H 3.45 -4.16 19.08", "H 4.56 -4.86 17.90", "H 4.01 -7.17 18.76", "H 2.93 -6.45 19.95", "H 4.88 -5.23 21.00", "H 5.97 -5.94 19.79", "H 5.16 -6.99 20.98"]}, "run_times": ["rev-vdW-DF2 relaxation of a molecule in VASP, with the learned potential PET-MAD-S choosing the steps, 2 runs (39 atoms): 254 to 431 s each on 32 vCPUs (AMD EPYC).", "single points of a molecule in VASP, in rev-vdW-DF2, optB88-vdW, BEEF-vdW (39 atoms): 370 s on 32 vCPUs (AMD EPYC).", "single points of a molecule in VASP, in r²SCAN+rVV10 (39 atoms): 375 s on 32 vCPUs (AMD EPYC).", "rev-vdW-DF2 relaxation of a molecule in VASP, with the learned potential PET-MAD-S choosing the steps (2 atoms): 160 s on 8 vCPUs (AMD EPYC).", "single points of a molecule in VASP, in rev-vdW-DF2, optB88-vdW, BEEF-vdW (2 atoms): 206 s on 8 vCPUs (AMD EPYC).", "single points of a molecule in VASP, in r²SCAN+rVV10 (2 atoms): 183 s on 8 vCPUs (AMD EPYC).", "search over packings with the learned potential PET-MAD-S and D3, 2 runs (50 to 56 atoms): 190 to 201 s each on 16 vCPUs (AMD EPYC, Intel Xeon).", "rev-vdW-DF2 relaxation in VASP, with the learned potential PET-MAD-S choosing the steps, 9 runs (12 to 50 atoms): 504 to 4,683 s each on 16 vCPUs (AMD EPYC, Intel Xeon).", "single points in VASP, in rev-vdW-DF2, optB88-vdW, BEEF-vdW, 4 runs (12 to 50 atoms): 1,104 to 3,579 s each on 16 vCPUs (AMD EPYC, Intel Xeon).", "single points in VASP, in r²SCAN+rVV10, 6 runs (12 to 106 atoms): 736 to 3,770 s each on 32 vCPUs (AMD EPYC).", "single points in VASP, in rev-vdW-DF2, with spin (50 atoms): 820 s on 16 vCPUs (AMD EPYC).", "search over packings with the learned potential PET-MAD-S and D3 (106 atoms): 385 s on 32 vCPUs (Intel Xeon).", "rev-vdW-DF2 relaxation in VASP, with the learned potential PET-MAD-S choosing the steps, 6 runs (56 to 106 atoms): 883 to 1,794 s each on 32 vCPUs (AMD EPYC, Intel Xeon).", "single points in VASP, in rev-vdW-DF2, optB88-vdW, BEEF-vdW, 2 runs (56 to 106 atoms): 1,941 to 2,915 s each on 32 vCPUs (AMD EPYC).", "single points in VASP, in rev-vdW-DF2, with spin, 2 runs (56 to 106 atoms): 497 to 840 s each on 32 vCPUs (AMD EPYC, Intel Xeon)."]}